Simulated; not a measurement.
{"material": "I-43d Y₂C₃(110) on Ia-3 Mg₃P₂(110)", "family": "metals on semiconductors and insulators", "design": {"substrate": "Mg3P2", "film": "Y2C3", "fit": 1}, "method": "One abrupt interface between two stoichiometric slabs in vacuum, at 0 K, with the film strained to the substrate. Indices are on the axes of each space group's standard setting. Each crystal was relaxed beforehand in r²SCAN+rVV10 in VASP. The learned potential PET-MAD ranked its faces and endings, and with D3 chose the arrangement, and but for magnetic metals and some other magnets set the film's thinning and inner displacements and each slab's far face, which DFT holds as they are. r²SCAN+rVV10 in our DFT code (PAW, 480 eV, dipole correction) relaxed up to 6 Å on each side of the interface, and the same atoms of each slab alone, for up to three pairs of endings. The values are those of the pair with the highest work of separation less the cost of its two cuts, which is the potential's less what the bare slabs gain in DFT. Band edges are those of the unstrained bulk crystals in HSE06, plus any spin–orbit shift from r²SCAN in VASP, lined up by the atoms' potentials in each slab's middle, and followed to the interface along any field there.", "check_against_measurements": {"summary": "The barriers were compared with published measurements on 249 pairs, whatever face was measured and with a pair's two barriers related by its measured gap, and were 0.45 eV off for electrons and 0.53 for holes (root mean square), with the largest misses on wide gaps. Their differences between two substrates under one metal beat predicting none, though for electrons only narrowly without the gaps of over 5 eV, but those between two metals on one substrate didn't: they were 0.44 eV off against 0.38, though 70% of those measured at 0.2 eV or more had the right sign. The works were compared with those of 62 pairs, mostly from liquid drops on ceramics or glass and then raised by 28% (the median by which the solid metals' calculated surface energies exceed their liquids' measured surface tensions), and were 0.76 J/m² too high on average, most of all on nitrides, SiC and diamond, and their differences were worse than predicting none (1.04 against 0.54 J/m²). The dipole is unchecked. Where two metals' barriers were calculated to differ by 0.65 eV or more, the measured difference was typically a third of that, so a ranking of metals is the calculation's, and may not hold in real contacts. The 25 electron barriers that were calculated at 0.6 eV or less, with 1.5 eV or more for holes, were 0.5 eV too low on average. About a fifth of the library was added after this comparison: most of its magnets, ordered alloys and semimetals, every crystal of over 24 atoms, and those with Pr, Nd or a noble gas. Eleven electron barriers with those metals, seven of them Cr's, were then 0.77 eV off, or 0.43 without Cr on BN, which was 2.2 eV too low. Three more were stopped unfinished.", "properties": {"electron barrier": {"bar": "missed, with an error in a change of substrate of 0.63 eV, against a bar of 0.40 and 1.31 for predicting no change", "least_change_taken_as_resolved": "0.65 eV"}, "hole barrier": {"bar": "missed, with an error in a change of substrate of 0.80 eV, against a bar of 0.40 and 1.71 for predicting no change", "least_change_taken_as_resolved": "0.8 eV"}}, "failed": {"a barrier's change between two metals on one substrate": "an error of 0.44 eV, against a bar of 0.40 and 0.38 for predicting no change", "work of separation": "an error in a change of 1.04 J/m², against a bar of 0.45 and 0.54 for predicting no change"}}, "known_limit": "Against measurements of liquid metals on crystals with a gap, this method's works of separation did worse than predicting no change. They are those of ideal, clean faces, and can be many times the measured ones, above all on diamond, SiC and nitrides.", "warnings": ["Only those faces of Mg₃P₂ that have small cells were tried, so it may have one of lower energy.", "Nothing tests how far the two crystals would react in time, or whether this interface could be grown. Other faces, endings or oxygen contents can give very different values."], "caution": "Some of these results are doubtful; see the notes after them.", "substrate": {"formula": "Mg3P2", "space_group": "Ia-3", "lattice_lengths_A": [11.969, 11.969, 11.969], "face": "(110)", "cells_in_the_ending": 1, "outer_planes_before_relaxing": "Mg₄P₃, Mg₂P at 0.4 Å, Mg₃P₃ at 2.2 Å, Mg₃P at 2.5 Å", "on_the_relaxed_bare_face": "each element's outermost atom lies at a depth of 0.0 Å for P and 0.3 Å for Mg", "hse06_gap_eV": 2.23, "r2scan_rvv10_gap_without_spin_orbit_coupling_eV": 1.91, "spin_orbit_coupling_included": false, "bare_ionisation_energy_eV": 5.54, "bare_electron_affinity_eV": 3.31}, "film": {"formula": "Y2C3", "space_group": "I-43d", "lattice_lengths_A": [8.221, 8.221, 8.221], "face": "(110)", "cells_in_the_ending": 1, "outer_planes_before_relaxing": "Y₂C, Y at 0.6 Å, C₃ at 1.4 Å, C at 1.7 Å", "on_the_relaxed_bare_face": "each element's outermost atom lies at a depth of 0.0 Å for Y and 0.2 Å for C", "note": "The lattice lengths are the unstrained crystal's, and the bare levels the strained film's.", "bare_work_function_eV": 2.88}, "fit": "4 cells of Y₂C₃(110) on 2 of Mg₃P₂(110), with [1-10] along [001], in 202.6 Å² and 360 atoms; the film is strained by +2.9% and +2.9% in the plane and −2.0% along its normal", "values": {"electron_barrier_eV": -0.04, "hole_barrier_eV": 2.27, "work_of_separation_J_per_m2": 1.64, "shortest_distance_across_A": 2.23, "interface_dipole_eV": -0.38}, "standard_errors": {"electron_barrier_eV": 0.2, "hole_barrier_eV": 0.2, "interface_dipole_eV": 0.2}, "definitions": {"electron_barrier_eV": "The substrate's conduction edge less the Fermi level.", "hole_barrier_eV": "The Fermi level less the substrate's valence edge.", "work_of_separation_J_per_m2": "The energy to part the interface into two relaxed slabs, with the film still strained.", "shortest_distance_across_A": "The shortest distance between an atom of the substrate and one of the film.", "interface_dipole_eV": "How far joining raises the film's levels against the substrate's, from where a common vacuum level puts them.", "standard_errors": "Rough allowances for tied endings, a field in a slab, charge in r²SCAN's bands or a semimetal's gap on the k-mesh. They aren't statistical, and leave out the method's own error."}, "search": ["the learned potential PET-MAD, with D3's dispersion, relaxed 120 placings of 6 pairs of endings, and has a work of separation of 1.83 J/m² for this one", "Mg₃P₂ ends, before relaxing and in one cell of its face, in Mg₄P₃, Mg₂P at 0.4 Å, Mg₃P₃ at 2.2 Å, Mg₃P at 2.5 Å", "Y₂C₃ ends, before relaxing and in one cell of its face, in Y₂C, Y at 0.6 Å, C₃ at 1.4 Å, C at 1.7 Å"], "other_endings": ["in the same DFT with Mg₃P₂ ending in Mg₃P₃, Mg₃P at 0.5 Å, Mg₄P₃ at 2.3 Å, Mg₂P at 2.5 Å, which ranks 0.07 J/m² behind: electron barrier 0.60 eV, hole barrier 1.63 eV, dipole −0.93 eV and work of separation 1.57 J/m², with a bare ionisation energy of 5.44 eV for Mg₃P₂ and C–Mg nearest across (its joined cell's furthest atom, of Mg, moved 1.77 Å; less sure, for a rearranged joined cell)", "in the same DFT with Y₂C₃ ending in YC, Y at 0.6 Å, C₃ at 1.4 Å, C at 1.7 Å (the cut goes through a plane of Y₂C₂, and leaves it partly filled, with YC), which ranks 0.20 J/m² behind: electron barrier −0.14 eV, hole barrier 2.37 eV, dipole −0.88 eV and work of separation 1.57 J/m², with a bare work function of 2.29 eV for Y₂C₃ and C–Mg nearest across (its joined cell's furthest atom, of Mg, moved 2.62 Å; less sure, for charge in r²SCAN's own bands, a negative barrier, a rearranged joined cell, the start of a reaction or of mixing and a slab that may have changed form)"], "bonding": "shortest distance across 2.23 Å (C–Mg, the film's atom first); contacts within 1.17 times their covalent radii and 0.7 Å of both atoms' shortest: C–Mg 4.9 per nm² at 2.23–2.50 Å, Y–P 7.4 per nm² at 2.78–3.30 Å, Y–Mg 4.9 per nm² at 3.06–3.46 Å", "structure": {"cell_A": [[6.91, 9.772, 0.0], [-13.82, 9.772, 0.0], [0.0, 0.0, 44.8]], "symbols": "Mg Mg P Mg P P Mg P Mg Mg P Mg Mg Mg P P Mg Mg Mg P Mg Mg P Mg P P Mg P Mg Mg P Mg Mg Mg P P Mg Mg Mg P Mg Mg P Mg P P Mg P Mg Mg P Mg Mg Mg P P Mg Mg Mg P Mg Mg P Mg P P Mg P Mg Mg P Mg Mg Mg P P Mg Mg Mg P Mg Mg P Mg P P Mg P Mg Mg P Mg Mg Mg P P Mg Mg Mg P Mg Mg P Mg P P Mg P Mg Mg P Mg Mg Mg P P Mg Mg Mg P Mg Mg P Mg P P Mg P Mg Mg P Mg Mg Mg P P Mg Mg Mg P Mg Mg P Mg P P Mg P Mg Mg P Mg Mg Mg P P Mg Mg Mg P Mg Mg P Mg P P Mg P Mg Mg P Mg Mg Mg P P Mg Mg Mg P Mg Mg P Mg P P Mg P Mg Mg P Mg Mg Mg P P Mg Mg Mg P C Y C C C C Y C Y Y C Y C C C C Y C Y Y C Y C C C C Y C Y Y C Y C C C C Y C Y Y C Y C C C C Y C Y Y C Y C C C C Y C Y Y C Y C C C C Y C Y Y C Y C C C C Y C Y Y C Y C C C C Y C Y Y C Y C C C C Y C Y Y C Y C C C C Y C Y Y C Y C C C C Y C Y Y C Y C C C C Y C Y Y C Y C C C C Y C Y Y C Y C C C C Y C Y Y C Y C C C C Y C Y Y", "substrate_atoms": 200, "positions_from_the_learned_potential_A": [[0.94, 4.81, 6.66], [-9.51, 12.31, 6.65], [-8.83, 9.98, 6.51], [-6.39, 16.46, 6.92], [-12.03, 12.25, 6.73], [5.17, 7.39, 6.66], [2.83, 7.98, 6.95], [-1.51, 4.7, 6.88], [-4.1, 12.11, 7.19], [-11.17, 9.88, 7.24], [1.91, 6.11, 8.56], [5.89, 8.78, 8.63], [-7.91, 10.78, 8.69], [-9.27, 15.76, 8.66], [-8.76, 13.29, 8.87], [-1.92, 8.3, 8.79], [-6.26, 13.55, 8.93], [2.45, 3.57, 9.0], [-0.6, 6.09, 8.97], [-5.35, 11.12, 9.06], [-0.84, 9.65, 10.69], [2.42, 7.32, 10.74], [5.01, 7.45, 10.77], [-0.61, 2.58, 10.93], [-1.72, 4.9, 10.97], [-8.64, 9.78, 10.97], [-6.33, 16.98, 11.02], [-11.93, 12.11, 11.14], [-9.31, 12.25, 11.17], [-6.08, 9.87, 11.23], [-1.56, 8.44, 12.87], [-6.3, 13.45, 12.93], [-9.31, 16.06, 12.93], [-0.61, 6.0, 12.98], [1.89, 6.34, 13.07], [-5.02, 11.22, 13.07], [2.4, 3.87, 13.15], [0.97, 8.79, 13.21], [-12.85, 10.76, 13.21], [-8.8, 13.55, 13.27], [4.42, 9.77, 14.91], [-2.63, 7.52, 14.96], [-5.35, 14.77, 14.98], [-9.54, 11.93, 15.13], [-8.64, 17.1, 15.18], [-12.09, 12.22, 15.18], [-0.83, 2.73, 15.24], [1.89, 9.66, 15.38], [2.63, 7.14, 15.41], [-7.88, 14.66, 15.46], [-5.02, 10.88, 17.1], [2.49, 3.9, 17.16], [-0.97, 5.87, 17.16], [-12.76, 10.79, 17.22], [-1.89, 8.32, 17.3], [-8.8, 13.21, 17.3], [0.61, 8.66, 17.38], [5.85, 8.37, 17.44], [-7.52, 10.98, 17.44], [1.56, 6.22, 17.5], [-7.74, 14.56, 19.14], [-4.51, 12.18, 19.19], [1.56, 2.56, 19.22], [2.85, 7.46, 19.36], [-8.64, 9.77, 19.42], [-1.73, 4.89, 19.42], [-9.76, 12.09, 19.47], [-8.47, 16.99, 19.62], [-2.4, 7.36, 19.64], [0.83, 4.98, 19.69], [-8.42, 13.36, 21.48], [0.61, 8.56, 21.39], [-12.82, 11.12, 21.34], [-7.52, 10.84, 21.44], [-5.04, 11.2, 21.63], [1.86, 6.34, 21.55], [5.87, 8.67, 21.58], [-5.8, 13.66, 21.66], [-9.5, 15.65, 21.52], [-1.87, 8.74, 21.68], [0.91, 4.84, 23.29], [-9.76, 12.25, 23.33], [-8.85, 9.79, 23.45], [-5.97, 16.9, 23.61], [1.56, 2.37, 23.6], [-8.63, 16.9, 23.57], [2.64, 7.44, 23.83], [-1.68, 4.82, 23.51], [-4.3, 12.01, 24.02], [-11.38, 9.75, 23.98], [1.67, 5.88, 25.67], [5.95, 8.96, 24.97], [-7.45, 11.03, 25.02], [3.64, 5.44, 27.27], [-8.87, 13.16, 25.63], [-1.65, 8.3, 25.8], [-7.78, 14.53, 23.91], [2.18, 3.38, 25.8], [-0.86, 5.79, 25.62], [-5.26, 10.98, 26.1], [-2.51, 14.58, 6.66], [0.85, 12.31, 6.65], [1.54, 9.98, 6.51], [-2.94, 6.69, 6.92], [-1.67, 12.25, 6.73], [-5.2, 7.39, 6.66], [-7.54, 7.98, 6.95], [-4.97, 14.47, 6.88], [-0.65, 2.34, 7.19], [-0.81, 9.88, 7.24], [-8.46, 6.11, 8.56], [-4.47, 8.78, 8.63], [2.46, 10.78, 8.69], [-5.82, 5.99, 8.66], [1.61, 13.29, 8.87], [-5.38, 18.07, 8.79], [-2.81, 3.78, 8.93], [-1.0, 13.34, 9.0], [-4.05, 15.86, 8.97], [5.01, 11.12, 9.06], [-11.2, 9.65, 10.69], [-7.94, 7.32, 10.74], [-5.36, 7.45, 10.77], [-4.06, 12.35, 10.93], [-5.18, 14.67, 10.97], [1.72, 9.78, 10.97], [-2.88, 7.2, 11.02], [-1.56, 12.11, 11.14], [1.06, 12.25, 11.17], [4.28, 9.87, 11.23], [-5.02, 18.21, 12.87], [-2.85, 3.68, 12.93], [-5.85, 6.28, 12.93], [-4.06, 15.77, 12.98], [-8.47, 6.34, 13.07], [-1.56, 1.45, 13.07], [-1.06, 13.64, 13.15], [-9.4, 8.79, 13.21], [-2.49, 10.76, 13.21], [-5.35, 3.78, 13.27], [-5.94, 9.77, 14.91], [-6.08, 17.29, 14.96], [-1.89, 5.0, 14.98], [0.83, 11.93, 15.13], [-5.18, 7.33, 15.18], [-1.73, 12.22, 15.18], [-4.28, 12.5, 15.24], [-8.47, 9.66, 15.38], [-7.74, 7.14, 15.41], [-4.42, 4.89, 15.46], [-1.56, 1.11, 17.1], [-0.97, 13.68, 17.16], [-4.42, 15.64, 17.16], [-2.4, 10.79, 17.22], [-5.35, 18.09, 17.3], [1.56, 13.21, 17.3], [-9.76, 8.66, 17.38], [-4.51, 8.37, 17.44], [2.85, 10.98, 17.44], [-1.89, 16.0, 17.5], [-4.28, 4.79, 19.14], [-1.06, 2.41, 19.19], [-1.89, 12.33, 19.22], [-7.52, 7.46, 19.36], [1.73, 9.77, 19.42], [-5.18, 14.66, 19.42], [0.6, 12.09, 19.47], [-5.02, 7.21, 19.62], [-5.85, 17.13, 19.64], [-2.63, 14.75, 19.69], [-5.01, 3.58, 21.46], [-9.75, 8.54, 21.36], [-2.44, 11.18, 21.34], [2.84, 10.8, 21.46], [-1.6, 1.35, 21.52], [-8.52, 6.32, 21.6], [-4.49, 8.71, 21.66], [-2.47, 3.77, 21.46], [-6.01, 5.93, 21.63], [-12.23, 8.66, 21.74], [-2.64, 14.72, 23.45], [0.8, 12.2, 23.38], [1.6, 9.78, 23.49], [-2.51, 7.24, 23.57], [-1.76, 12.24, 23.54], [-5.11, 7.21, 23.76], [-7.69, 7.5, 23.85], [-5.2, 14.53, 24.04], [-1.03, 2.36, 23.83], [-0.96, 9.79, 23.94], [-1.69, 15.78, 25.73], [-4.27, 8.68, 25.89], [2.39, 10.71, 25.71], [-4.2, 4.77, 23.94], [1.64, 13.19, 25.75], [-5.57, 18.25, 25.88], [-3.11, 3.17, 27.28], [-0.85, 13.39, 25.51], [-4.23, 16.15, 26.11], [5.02, 11.02, 25.87], [-1.61, 2.82, 38.29], [3.02, 5.91, 38.2], [-0.43, 2.64, 37.91], [0.72, 5.36, 37.4], [-6.86, 18.65, 37.3], [3.27, 8.02, 37.26], [1.64, 10.41, 36.68], [3.51, 8.72, 36.19], [5.51, 10.74, 36.18], [-8.31, 16.83, 36.17], [-3.57, 2.61, 36.03], [1.62, 7.03, 35.43], [3.16, 11.58, 34.97], [-0.28, 2.88, 34.9], [0.66, 9.2, 34.81], [5.93, 8.92, 34.44], [3.37, 9.38, 33.85], [5.59, 8.04, 33.51], [-9.46, 15.4, 33.3], [0.9, 4.39, 33.26], [2.16, 6.85, 33.1], [-0.17, 0.82, 32.7], [2.87, 7.53, 32.15], [4.31, 10.64, 31.96], [3.17, 11.36, 31.75], [-0.28, 3.04, 31.64], [5.0, 8.11, 31.01], [0.0, 3.91, 30.62], [2.1, 5.93, 30.53], [1.92, 9.6, 30.44], [0.18, 0.26, 30.02], [-1.88, 2.05, 29.97], [6.09, 9.57, 29.2], [3.15, 7.26, 28.74], [4.46, 6.83, 28.76], [2.65, 11.17, 28.54], [-6.93, 16.76, 28.35], [1.97, 10.14, 27.92], [1.02, 7.97, 27.63], [4.25, 9.22, 27.85], [-1.61, 10.14, 38.29], [-3.89, 3.47, 38.2], [-0.43, 9.97, 37.91], [0.72, 12.68, 37.4], [0.05, 6.43, 37.3], [-3.64, 5.58, 37.26], [-5.27, 7.97, 36.68], [-3.4, 6.28, 36.19], [-1.4, 8.3, 36.18], [-1.4, 4.61, 36.17], [-3.57, 9.94, 36.03], [-5.29, 4.58, 35.43], [-3.75, 9.14, 34.97], [-0.28, 10.21, 34.9], [-6.25, 6.76, 34.81], [-0.98, 6.48, 34.44], [-3.54, 6.94, 33.85], [-1.32, 5.59, 33.51], [-2.55, 3.19, 33.3], [0.9, 11.72, 33.26], [-4.75, 4.41, 33.1], [-0.11, 8.12, 32.69], [-4.67, 5.34, 32.15], [-2.67, 8.03, 31.82], [-3.67, 8.94, 31.73], [-0.3, 10.33, 31.61], [-1.76, 5.74, 31.0], [0.08, 11.28, 30.73], [1.93, 13.11, 30.42], [-4.94, 7.12, 30.49], [0.16, 7.47, 30.13], [-1.89, 9.25, 29.87], [-0.74, 7.05, 29.18], [-3.78, 5.24, 29.35], [-2.89, 4.26, 29.24], [-4.08, 8.62, 28.59], [0.23, 4.54, 28.37], [-4.91, 7.8, 27.92], [-6.1, 5.77, 27.37], [-2.62, 6.71, 27.88], [-8.52, 7.7, 38.29], [-3.89, 10.79, 38.2], [-7.34, 7.53, 37.91], [-6.19, 10.24, 37.4], [0.05, 13.76, 37.3], [-3.64, 12.91, 37.26], [-5.27, 15.3, 36.68], [-3.4, 13.61, 36.19], [-1.4, 15.63, 36.18], [-1.4, 11.94, 36.17], [-10.48, 7.5, 36.03], [-5.29, 11.91, 35.43], [-3.75, 16.47, 34.97], [-7.19, 7.76, 34.9], [-6.25, 14.09, 34.81], [-0.98, 13.8, 34.44], [-3.54, 14.27, 33.85], [-1.32, 12.92, 33.51], [-2.55, 10.52, 33.3], [-6.01, 9.28, 33.26], [-4.75, 11.74, 33.1], [-7.11, 5.82, 32.76], [-4.5, 12.71, 32.2], [-2.6, 15.56, 31.95], [-3.74, 16.24, 31.75], [-7.25, 8.01, 31.57], [-1.62, 13.13, 31.01], [-6.84, 8.88, 30.63], [-4.76, 10.88, 30.6], [-4.92, 14.34, 30.45], [-0.58, 15.0, 29.44], [-8.88, 7.09, 29.82], [-0.17, 13.82, 28.9], [-3.44, 12.58, 29.39], [-2.55, 11.69, 29.04], [-4.18, 16.0, 28.59], [0.02, 11.68, 28.16], [-4.98, 15.1, 27.96], [-6.31, 13.24, 27.27], [-2.55, 14.2, 27.92], [-8.52, 15.03, 38.29], [-10.8, 8.35, 38.2], [-7.34, 14.86, 37.91], [-6.19, 17.57, 37.4], [-6.86, 11.32, 37.3], [-10.55, 10.46, 37.26], [1.64, 3.08, 36.68], [-10.31, 11.17, 36.19], [-8.31, 13.18, 36.18], [-8.31, 9.5, 36.17], [3.34, 5.06, 36.03], [-12.2, 9.47, 35.43], [-10.66, 14.03, 34.97], [-7.19, 15.09, 34.9], [0.66, 1.87, 34.81], [-7.89, 11.36, 34.44], [-10.45, 11.83, 33.85], [-8.23, 10.48, 33.51], [-9.46, 8.08, 33.3], [-6.01, 16.61, 33.26], [-11.66, 9.3, 33.1], [-7.04, 13.03, 32.72], [-10.99, 10.0, 32.16], [-9.49, 13.03, 31.93], [-10.61, 13.77, 31.76], [-7.16, 15.21, 31.61], [-8.76, 10.57, 31.02], [-6.93, 16.12, 30.65], [-11.81, 8.4, 30.54], [-11.95, 12.04, 30.43], [-6.71, 12.18, 29.78], [-8.76, 14.15, 29.91], [-7.79, 12.06, 28.98], [-10.1, 9.36, 29.14], [-8.94, 9.33, 28.55], [-11.06, 13.55, 28.55], [-6.61, 9.67, 28.33], [1.91, 2.79, 27.96], [0.57, 0.91, 27.51], [-9.67, 11.57, 27.77]], "relaxed_positions_A": [[0.94, 4.81, 6.66], [-9.51, 12.31, 6.65], [-8.83, 9.98, 6.51], [-6.39, 16.46, 6.92], [-12.03, 12.25, 6.73], [5.17, 7.39, 6.66], [2.83, 7.98, 6.95], [-1.51, 4.7, 6.88], [-4.1, 12.11, 7.19], [-11.17, 9.88, 7.24], [1.91, 6.11, 8.56], [5.89, 8.78, 8.63], [-7.91, 10.78, 8.69], [-9.27, 15.76, 8.66], [-8.76, 13.29, 8.87], [-1.92, 8.3, 8.79], [-6.26, 13.55, 8.93], [2.45, 3.57, 9.0], [-0.6, 6.09, 8.97], [-5.35, 11.12, 9.06], [-0.84, 9.65, 10.69], [2.42, 7.32, 10.74], [5.01, 7.45, 10.77], [-0.61, 2.58, 10.93], [-1.72, 4.9, 10.97], [-8.64, 9.78, 10.97], [-6.33, 16.98, 11.02], [-11.93, 12.11, 11.14], [-9.31, 12.25, 11.17], [-6.08, 9.87, 11.23], [-1.56, 8.44, 12.87], [-6.3, 13.45, 12.93], [-9.31, 16.06, 12.93], [-0.61, 6.0, 12.98], [1.89, 6.34, 13.07], [-5.02, 11.22, 13.07], [2.4, 3.87, 13.15], [0.97, 8.79, 13.21], [-12.85, 10.76, 13.21], [-8.8, 13.55, 13.27], [4.42, 9.77, 14.91], [-2.63, 7.52, 14.96], [-5.35, 14.77, 14.98], [-9.54, 11.93, 15.13], [-8.64, 17.1, 15.18], [-12.09, 12.22, 15.18], [-0.83, 2.73, 15.24], [1.89, 9.66, 15.38], [2.63, 7.14, 15.41], [-7.88, 14.66, 15.46], [-5.02, 10.88, 17.1], [2.49, 3.9, 17.16], [-0.97, 5.87, 17.16], [-12.76, 10.79, 17.22], [-1.89, 8.32, 17.3], [-8.8, 13.21, 17.3], [0.61, 8.66, 17.38], [5.85, 8.37, 17.44], [-7.52, 10.98, 17.44], [1.56, 6.22, 17.5], [-7.74, 14.56, 19.14], [-4.51, 12.18, 19.19], [1.56, 2.56, 19.22], [2.85, 7.46, 19.36], [-8.64, 9.77, 19.42], [-1.73, 4.89, 19.42], [-9.76, 12.09, 19.47], [-8.47, 16.99, 19.62], [-2.4, 7.36, 19.64], [0.83, 4.98, 19.69], [-8.43, 13.33, 21.44], [0.6, 8.56, 21.41], [-12.79, 11.19, 21.42], [-7.52, 10.84, 21.46], [-5.04, 11.22, 21.63], [1.86, 6.34, 21.53], [5.9, 8.72, 21.6], [-5.82, 13.69, 21.7], [-9.49, 15.62, 21.54], [-1.88, 8.73, 21.68], [0.95, 4.88, 23.36], [-9.73, 12.27, 23.38], [-8.83, 9.79, 23.45], [-5.96, 16.98, 23.65], [1.58, 2.42, 23.71], [-8.57, 16.91, 23.47], [2.71, 7.52, 23.82], [-1.67, 4.77, 23.68], [-4.34, 12.03, 24.11], [-11.38, 9.8, 24.04], [1.81, 5.99, 25.65], [5.74, 8.37, 25.56], [-7.47, 11.01, 25.07], [3.98, 5.84, 27.15], [-8.84, 13.07, 25.7], [-1.67, 8.3, 25.82], [-7.76, 14.6, 24.1], [2.29, 3.52, 25.93], [-0.71, 5.89, 25.67], [-5.31, 10.99, 26.21], [-2.51, 14.58, 6.66], [0.85, 12.31, 6.65], [1.54, 9.98, 6.51], [-2.94, 6.69, 6.92], [-1.67, 12.25, 6.73], [-5.2, 7.39, 6.66], [-7.54, 7.98, 6.95], [-4.97, 14.47, 6.88], [-0.65, 2.34, 7.19], [-0.81, 9.88, 7.24], [-8.46, 6.11, 8.56], [-4.47, 8.78, 8.63], [2.46, 10.78, 8.69], [-5.82, 5.99, 8.66], [1.61, 13.29, 8.87], [-5.38, 18.07, 8.79], [-2.81, 3.78, 8.93], [-1.0, 13.34, 9.0], [-4.05, 15.86, 8.97], [5.01, 11.12, 9.06], [-11.2, 9.65, 10.69], [-7.94, 7.32, 10.74], [-5.36, 7.45, 10.77], [-4.06, 12.35, 10.93], [-5.18, 14.67, 10.97], [1.72, 9.78, 10.97], [-2.88, 7.2, 11.02], [-1.56, 12.11, 11.14], [1.06, 12.25, 11.17], [4.28, 9.87, 11.23], [-5.02, 18.21, 12.87], [-2.85, 3.68, 12.93], [-5.85, 6.28, 12.93], [-4.06, 15.77, 12.98], [-8.47, 6.34, 13.07], [-1.56, 1.45, 13.07], [-1.06, 13.64, 13.15], [-9.4, 8.79, 13.21], [-2.49, 10.76, 13.21], [-5.35, 3.78, 13.27], [-5.94, 9.77, 14.91], [-6.08, 17.29, 14.96], [-1.89, 5.0, 14.98], [0.83, 11.93, 15.13], [-5.18, 7.33, 15.18], [-1.73, 12.22, 15.18], [-4.28, 12.5, 15.24], [-8.47, 9.66, 15.38], [-7.74, 7.14, 15.41], [-4.42, 4.89, 15.46], [-1.56, 1.11, 17.1], [-0.97, 13.68, 17.16], [-4.42, 15.64, 17.16], [-2.4, 10.79, 17.22], [-5.35, 18.09, 17.3], [1.56, 13.21, 17.3], [-9.76, 8.66, 17.38], [-4.51, 8.37, 17.44], [2.85, 10.98, 17.44], [-1.89, 16.0, 17.5], [-4.28, 4.79, 19.14], [-1.06, 2.41, 19.19], [-1.89, 12.33, 19.22], [-7.52, 7.46, 19.36], [1.73, 9.77, 19.42], [-5.18, 14.66, 19.42], [0.6, 12.09, 19.47], [-5.02, 7.21, 19.62], [-5.85, 17.13, 19.64], [-2.63, 14.75, 19.69], [-4.99, 3.58, 21.43], [-9.73, 8.53, 21.41], [-2.45, 11.18, 21.38], [2.86, 10.82, 21.48], [-1.57, 1.4, 21.51], [-8.5, 6.31, 21.59], [-4.49, 8.72, 21.7], [-2.43, 3.82, 21.55], [-5.99, 5.92, 21.67], [-12.21, 8.71, 21.72], [-2.64, 14.75, 23.5], [0.77, 12.22, 23.38], [1.57, 9.8, 23.45], [-2.48, 7.22, 23.61], [-1.8, 12.24, 23.55], [-5.08, 7.22, 23.78], [-7.67, 7.5, 23.93], [-5.19, 14.57, 24.05], [-1.04, 2.24, 23.95], [-0.98, 9.8, 23.97], [-1.69, 15.77, 25.76], [-4.24, 8.69, 26.04], [2.33, 10.61, 25.74], [-4.2, 4.79, 24.1], [1.57, 13.08, 25.75], [-5.53, 18.31, 25.93], [-3.33, 2.97, 27.44], [-0.9, 13.37, 25.56], [-4.19, 16.24, 26.21], [4.93, 10.84, 25.93], [-1.68, 2.9, 38.44], [2.95, 6.0, 38.34], [-0.49, 2.73, 38.05], [0.66, 5.44, 37.54], [-6.93, 18.74, 37.44], [3.2, 8.11, 37.4], [1.57, 10.5, 36.82], [3.44, 8.81, 36.33], [5.44, 10.83, 36.32], [-8.38, 16.91, 36.31], [-3.64, 2.7, 36.17], [1.56, 7.11, 35.58], [3.09, 11.67, 35.11], [-0.35, 2.96, 35.04], [0.59, 9.29, 34.96], [5.86, 9.01, 34.58], [3.3, 9.47, 33.99], [5.52, 8.12, 33.65], [-9.53, 15.49, 33.44], [0.83, 4.48, 33.4], [2.09, 6.94, 33.24], [-0.14, 0.86, 32.86], [2.62, 7.7, 32.25], [4.24, 10.65, 32.05], [3.09, 11.29, 31.97], [-0.39, 3.12, 31.81], [5.05, 8.09, 31.12], [0.02, 4.02, 30.83], [1.9, 6.01, 30.68], [1.71, 9.64, 30.57], [0.12, 0.15, 30.0], [-1.82, 2.04, 30.13], [5.93, 9.56, 29.26], [2.83, 7.22, 28.78], [4.0, 6.83, 29.29], [2.46, 11.18, 28.67], [-6.84, 16.92, 28.4], [1.79, 10.1, 28.08], [0.83, 7.94, 27.7], [4.05, 9.21, 28.0], [-1.68, 10.23, 38.44], [-3.96, 3.55, 38.34], [-0.49, 10.06, 38.05], [0.66, 12.77, 37.54], [-0.02, 6.52, 37.44], [-3.71, 5.66, 37.4], [-5.34, 8.05, 36.82], [-3.47, 6.37, 36.33], [-1.47, 8.38, 36.32], [-1.47, 4.7, 36.31], [-3.64, 10.03, 36.17], [-5.36, 4.67, 35.58], [-3.82, 9.23, 35.11], [-0.35, 10.29, 35.04], [-6.32, 6.85, 34.96], [-1.05, 6.56, 34.58], [-3.61, 7.03, 33.99], [-1.39, 5.68, 33.65], [-2.62, 3.28, 33.44], [0.83, 11.81, 33.4], [-4.82, 4.5, 33.24], [-0.21, 8.18, 32.84], [-4.58, 5.3, 32.19], [-2.68, 8.2, 32.08], [-3.8, 8.95, 31.93], [-0.54, 10.56, 31.65], [-1.85, 5.63, 31.12], [0.12, 11.53, 30.97], [1.85, 13.19, 30.43], [-5.02, 7.26, 30.61], [0.03, 7.62, 30.29], [-2.03, 9.23, 30.01], [-0.8, 7.06, 29.37], [-3.92, 4.83, 28.78], [-2.72, 4.29, 29.18], [-4.04, 8.55, 28.71], [-0.01, 4.43, 28.48], [-4.92, 7.74, 28.03], [-5.91, 5.55, 27.6], [-2.63, 6.68, 27.96], [-8.59, 7.79, 38.44], [-3.96, 10.88, 38.34], [-7.4, 7.61, 38.05], [-6.25, 10.33, 37.54], [-0.02, 13.85, 37.44], [-3.71, 12.99, 37.4], [-5.34, 15.38, 36.82], [-3.47, 13.7, 36.33], [-1.47, 15.71, 36.32], [-1.47, 12.03, 36.31], [-10.55, 7.59, 36.17], [-5.36, 12.0, 35.58], [-3.82, 16.56, 35.11], [-7.26, 7.85, 35.04], [-6.32, 14.18, 34.96], [-1.05, 13.89, 34.58], [-3.61, 14.36, 33.99], [-1.39, 13.01, 33.65], [-2.62, 10.61, 33.44], [-6.08, 9.37, 33.4], [-4.82, 11.83, 33.24], [-7.11, 5.82, 32.85], [-4.26, 12.59, 32.27], [-2.64, 15.65, 32.13], [-3.81, 16.24, 31.89], [-7.27, 8.1, 31.65], [-1.83, 13.02, 31.16], [-6.78, 9.05, 30.79], [-4.88, 10.9, 30.68], [-5.06, 14.45, 30.5], [-0.65, 14.92, 29.65], [-8.95, 7.08, 29.96], [-0.28, 13.78, 29.04], [-3.6, 12.58, 29.33], [-2.65, 11.74, 29.08], [-4.15, 16.0, 28.7], [-0.1, 11.66, 28.22], [-4.99, 15.18, 28.03], [-6.4, 13.3, 27.44], [-2.58, 14.22, 27.98], [-8.59, 15.12, 38.44], [-10.87, 8.44, 38.34], [-7.4, 14.94, 38.05], [-6.25, 17.66, 37.54], [-6.93, 11.41, 37.44], [-10.62, 10.55, 37.4], [1.57, 3.17, 36.82], [-10.38, 11.25, 36.33], [-8.38, 13.27, 36.32], [-8.38, 9.59, 36.31], [3.27, 5.15, 36.17], [-12.27, 9.56, 35.58], [-10.73, 14.11, 35.11], [-7.26, 15.18, 35.04], [0.59, 1.96, 34.96], [-7.96, 11.45, 34.58], [-10.52, 11.91, 33.99], [-8.3, 10.57, 33.65], [-9.53, 8.16, 33.44], [-6.08, 16.7, 33.4], [-11.73, 9.38, 33.24], [-7.08, 13.09, 32.83], [-11.28, 10.22, 32.27], [-9.51, 13.19, 32.12], [-10.69, 13.79, 31.91], [-7.29, 15.38, 31.7], [-8.7, 10.58, 31.09], [-6.93, 16.18, 30.68], [-11.81, 8.5, 30.68], [-12.0, 12.1, 30.56], [-6.79, 12.46, 29.98], [-8.99, 14.26, 29.98], [-7.81, 12.1, 29.19], [-10.05, 9.34, 29.33], [-8.93, 9.29, 28.65], [-11.06, 13.46, 28.64], [-6.63, 9.48, 28.32], [1.87, 2.8, 28.01], [0.43, 0.92, 27.53], [-9.69, 11.51, 27.9]], "largest_force_eV_per_A": 0.065}, "notes_on_the_results": {"warnings": ["The Fermi level has reached r²SCAN's own conduction band, whose carriers hold it back, so the barriers are less sure. The edges are read just behind the relaxed atoms.", "A negative barrier's size isn't reliable, since the edges were corrected after the charge had settled, and the k-mesh misses the band's extremum. It means that there is little or no barrier, and that the other is about the gap.", "The joined cell has rearranged, moving an atom of Mg in Mg₃P₂ by 2.5 Å, and another search could end elsewhere."]}, "run_times": ["structure search with the learned potential PET-MAD and D3 (360 atoms): 2,407 s on 16 vCPUs (AMD EPYC).", "r²SCAN+rVV10 potentials and edges of a bulk crystal in our DFT code (40 atoms): 16 s on 16 vCPUs (Intel Xeon).", "HSE06 band edges of a bulk crystal in our DFT code (40 atoms): 53 s on 16 vCPUs (Intel Xeon).", "r²SCAN+rVV10 relaxation of a slab in our DFT code, 2 runs (360 atoms): 3,633 s each on 60 vCPUs (Intel Xeon).", "r²SCAN+rVV10 relaxation of a slab in our DFT code, 9 runs (160 to 360 atoms): 254 to 4,943 s each on 16 vCPUs (AMD EPYC, Intel Xeon).", "r²SCAN+rVV10 single point of a slab in our DFT code, 3 runs (360 atoms): 631 to 1,381 s each on 60 vCPUs (AMD EPYC, Intel Xeon).", "r²SCAN+rVV10 single point of a slab in our DFT code, 4 runs (160 to 200 atoms): 198 to 266 s each on 16 vCPUs (Intel Xeon).", "r²SCAN+rVV10 relaxation of a slab in our DFT code (160 atoms): 2,752 s on 16 vCPUs (Intel Xeon).", "a step, with no result as it stopped with an error, 4 runs: 1,029 to 1,428 s each on 16 vCPUs (Intel Xeon)."]}